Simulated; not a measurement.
{"material": "P6₃mc MgTe(10-10) on P2/c LuTaO₄(010)", "family": "junctions of semiconductors and insulators", "design": {"substrate": "LuTaO4", "film": "MgTe", "fit": 1}, "method": "One abrupt interface between two stoichiometric slabs in vacuum, at 0 K, with the film strained to the substrate. Indices are on the axes of each space group's standard setting. Each crystal was relaxed beforehand in r²SCAN+rVV10 in VASP. The learned potential PET-MAD ranked its faces and endings, and with D3 chose the arrangement, and but for magnetic metals and some other magnets set the film's thinning and inner displacements and each slab's far face, which DFT holds as they are. r²SCAN+rVV10 in our DFT code (PAW, 480 eV, dipole correction) relaxed up to 6 Å on each side of the interface, and the same atoms of each slab alone, for up to three pairs of endings. The values are those of the pair with the highest work of separation less the cost of its two cuts, which is the potential's less what the bare slabs gain in DFT. Band edges are those of the unstrained bulk crystals in HSE06, plus any spin–orbit shift from r²SCAN in VASP, lined up by the atoms' potentials in each slab's middle, and followed to the interface along any field there.", "check_against_measurements": {"summary": "The valence offsets were compared with published measurements on 103 pairs, whatever face was measured, and the conduction offsets on 40, many of them derived from measured gaps. They were 0.91 and 0.93 eV off (root mean square). Half of the valence offsets were within 0.38 eV, but 19 missed by over 1 eV, and the worst by 3.9 eV. Sorted afterwards, those with a face that is said to be made neutral by a partly filled plane, or with a warning of a field, did no better than predicting no change, and those with a gap of over 6 eV were about 1.2 eV off. The work and the dipole are unchecked. About a fifth of the library was added after this comparison: most of its magnets, ordered alloys and semimetals, every crystal of over 24 atoms, and those with Pr, Nd or a noble gas.", "properties": {"valence offset": {"bar": "missed, with a mean error in a change of 0.92 eV, against a bar of 0.35 and 1.76 for predicting no change", "least_change_taken_as_resolved": "0.95 eV"}, "conduction offset": {"bar": "missed, with a mean error in a change of 0.70 eV, against a bar of 0.35 and 1.42 for predicting no change", "least_change_taken_as_resolved": "0.95 eV"}}}, "known_limit": "Where our DFT code holds a lanthanide's 4f shell in the core, it uses pslibrary's PAW files with an added f projector. That projector was set by agreement with VASP, so a repeat in VASP isn't wholly independent.", "warnings": ["The 4f electrons of Lu are held in the core, as for a trivalent atom, by pslibrary's PAW files with an added f projector that was set by agreement with VASP.", "Nothing tests how far the two crystals would react in time, or whether this interface could be grown. Other faces, endings or oxygen contents can give very different values."], "substrate": {"formula": "LuTaO4", "space_group": "P2/c", "lattice_lengths_A": [5.021, 5.373, 5.188], "face": "(010)", "cells_in_the_ending": 1, "outer_planes_before_relaxing": "O₂, Lu at 0.8 Å, Ta at 1.2 Å, O₂ at 1.9 Å", "on_the_relaxed_bare_face": "each element's outermost atom lies at a depth of 0.0 Å for O, 1.0 Å for Lu and 1.1 Å for Ta", "hse06_gap_eV": 5.71, "r2scan_rvv10_gap_without_spin_orbit_coupling_eV": 4.63, "spin_orbit_coupling_included": true, "bare_ionisation_energy_eV": 8.84, "bare_electron_affinity_eV": 3.13}, "film": {"formula": "MgTe", "space_group": "P6_3mc", "lattice_lengths_A": [4.554, 4.554, 7.436], "face": "(10-10)", "cells_in_the_ending": 1, "outer_planes_before_relaxing": "MgTe, MgTe at 1.3 Å", "on_the_relaxed_bare_face": "each element's outermost atom lies at a depth of 0.0 Å for Te and 0.9 Å for Mg", "note": "The lattice lengths are the unstrained crystal's, and the bare levels the strained film's.", "hse06_gap_eV": 3.11, "r2scan_rvv10_gap_without_spin_orbit_coupling_eV": 3.15, "spin_orbit_coupling_included": true, "bare_ionisation_energy_eV": 6.29, "bare_electron_affinity_eV": 3.18}, "fit": "3 cells of MgTe(10-10) on 4 of LuTaO₄(010), with [0001] along [10-1], in 103.6 Å² and 252 atoms; the film is strained by +2.9% and −0.9% in the plane and −0.9% along its normal", "values": {"valence_offset_eV": 3.38, "conduction_offset_eV": 0.78, "work_of_separation_J_per_m2": 0.52, "shortest_distance_across_A": 2.04, "interface_dipole_eV": 0.83, "alignment": "staggered (type II), with the lower conduction edge in LuTaO₄ and the higher valence edge in MgTe"}, "standard_errors": {}, "definitions": {"valence_offset_eV": "The film's valence edge less the substrate's.", "conduction_offset_eV": "The film's conduction edge less the substrate's.", "work_of_separation_J_per_m2": "The energy to part the interface into two relaxed slabs, with the film still strained.", "shortest_distance_across_A": "The shortest distance between an atom of the substrate and one of the film.", "interface_dipole_eV": "How far joining raises the film's levels against the substrate's, from where a common vacuum level puts them."}, "search": ["the learned potential PET-MAD, with D3's dispersion, relaxed 32 placings, and has a work of separation of 0.62 J/m² for this one", "LuTaO₄ ends, before relaxing and in one cell of its face, in O₂, Lu at 0.8 Å, Ta at 1.2 Å, O₂ at 1.9 Å", "MgTe ends, before relaxing and in one cell of its face, in MgTe, MgTe at 1.3 Å"], "other_endings": [], "bonding": "shortest distance across 2.04 Å (Mg–O, the film's atom first); contacts within 1.17 times their covalent radii and 0.7 Å of both atoms' shortest: Mg–O 5.8 per nm² at 2.04–2.36 Å, Te–Lu 2.9 per nm² at 3.15–3.20 Å, Te–Ta 1.0 per nm² at 3.58 Å", "structure": {"cell_A": [[5.549, 5.161, 0.0], [-8.985, 10.322, 0.0], [0.0, 0.0, 53.76]], "symbols": "O O Lu Ta O O O O Ta Lu O O O O Lu Ta O O O O Ta Lu O O O O Lu Ta O O O O Ta Lu O O O O Lu Ta O O O O Ta Lu O O O O Lu Ta O O O O Ta Lu O O O O Lu Ta O O O O Ta Lu O O O O Lu Ta O O O O Ta Lu O O O O Lu Ta O O O O Ta Lu O O O O Lu Ta O O O O Ta Lu O O O O Lu Ta O O O O Ta Lu O O O O Lu Ta O O O O Ta Lu O O O O Lu Ta O O O O Ta Lu O O O O Lu Ta O O O O Ta Lu O O O O Lu Ta O O O O Ta Lu O O O O Lu Ta O O O O Ta Lu O O O O Lu Ta O O O O Ta Lu O O Mg Te Mg Te Mg Te Mg Te Mg Te Mg Te Mg Te Mg Te Mg Te Mg Te Mg Te Mg Te Mg Te Mg Te Mg Te Mg Te Mg Te Mg Te Mg Te Mg Te Mg Te Mg Te Mg Te Mg Te Mg Te Mg Te Mg Te Mg Te Mg Te Mg Te", "substrate_atoms": 192, "positions_from_the_learned_potential_A": [[-2.84, 7.56, 7.12], [-0.86, 5.35, 7.12], [-4.1, 9.03, 8.08], [-1.85, 6.45, 8.2], [-2.66, 10.37, 8.96], [-0.52, 7.69, 8.97], [-0.81, 5.13, 9.78], [-2.9, 7.77, 9.78], [-1.59, 9.03, 10.47], [0.66, 6.45, 10.83], [-0.42, 8.2, 11.65], [-2.76, 9.87, 11.65], [-3.04, 7.27, 12.54], [-0.66, 5.63, 12.54], [-4.1, 9.03, 13.35], [-1.85, 6.45, 13.73], [-2.63, 10.32, 14.44], [-0.54, 7.74, 14.44], [-0.8, 5.16, 15.16], [-2.9, 7.74, 15.16], [-1.59, 9.03, 15.87], [0.66, 6.45, 16.24], [-0.4, 8.21, 17.06], [-2.78, 9.85, 17.06], [-3.04, 7.27, 17.91], [-0.66, 5.63, 17.91], [-4.1, 9.03, 18.72], [-1.85, 6.45, 19.1], [-2.63, 10.32, 19.81], [-0.54, 7.74, 19.81], [-0.8, 5.16, 20.53], [-2.9, 7.74, 20.53], [-1.59, 9.03, 21.24], [0.66, 6.45, 21.62], [-0.4, 8.21, 22.43], [-2.78, 9.85, 22.43], [-3.02, 7.29, 23.42], [-0.69, 5.62, 23.36], [-4.12, 9.05, 24.12], [-1.83, 6.44, 24.55], [-2.61, 10.3, 25.22], [-0.55, 7.71, 25.26], [-0.8, 5.09, 26.05], [-2.86, 7.78, 26.26], [-1.48, 9.1, 26.7], [0.65, 6.37, 26.97], [-0.2, 8.32, 27.8], [-2.05, 10.53, 27.76], [-2.32, 12.72, 7.12], [-0.33, 10.52, 7.12], [-3.57, 14.2, 8.08], [-1.33, 11.61, 8.2], [-7.68, 10.37, 8.96], [-5.54, 7.69, 8.97], [-0.28, 10.29, 9.78], [-2.37, 12.93, 9.78], [-6.61, 9.03, 10.47], [-4.36, 6.45, 10.83], [-5.44, 8.2, 11.65], [-7.78, 9.87, 11.65], [-2.51, 12.43, 12.54], [-0.13, 10.79, 12.54], [-3.57, 14.19, 13.35], [-1.32, 11.61, 13.73], [-7.65, 10.32, 14.44], [-5.56, 7.74, 14.44], [-0.27, 10.32, 15.16], [-2.37, 12.9, 15.16], [-6.61, 9.03, 15.87], [-4.36, 6.45, 16.24], [-5.42, 8.21, 17.06], [-7.8, 9.85, 17.06], [-2.51, 12.43, 17.91], [-0.13, 10.79, 17.91], [-3.57, 14.19, 18.72], [-1.32, 11.61, 19.1], [-7.65, 10.32, 19.81], [-5.56, 7.74, 19.81], [-0.27, 10.32, 20.53], [-2.37, 12.9, 20.53], [-6.61, 9.03, 21.24], [-4.36, 6.45, 21.62], [-5.42, 8.21, 22.43], [-7.8, 9.85, 22.43], [-2.49, 12.43, 23.3], [-0.16, 10.8, 23.26], [-3.56, 14.19, 24.1], [-1.31, 11.6, 24.47], [-7.62, 10.31, 25.21], [-5.52, 7.67, 25.24], [-0.17, 10.25, 25.79], [-2.42, 12.93, 25.91], [-6.63, 8.95, 26.75], [-4.38, 6.39, 26.91], [-6.0, 7.57, 27.9], [-7.71, 9.94, 27.81], [1.65, 2.39, 7.12], [-5.35, 10.52, 7.12], [0.39, 3.87, 8.08], [-6.35, 11.61, 8.2], [1.84, 5.21, 8.96], [-5.01, 12.85, 8.97], [-5.3, 10.29, 9.78], [1.6, 2.61, 9.78], [2.91, 3.87, 10.47], [-3.83, 11.61, 10.83], [-4.91, 13.36, 11.65], [1.74, 4.71, 11.65], [1.45, 2.11, 12.54], [-5.15, 10.79, 12.54], [0.4, 3.87, 13.35], [-6.34, 11.61, 13.73], [1.86, 5.16, 14.44], [-5.03, 12.9, 14.44], [-5.3, 10.32, 15.16], [1.6, 2.58, 15.16], [2.91, 3.87, 15.87], [-3.83, 11.61, 16.24], [-4.89, 13.37, 17.06], [1.72, 4.69, 17.06], [1.45, 2.11, 17.91], [-5.15, 10.79, 17.91], [0.4, 3.87, 18.72], [-6.34, 11.61, 19.1], [1.86, 5.16, 19.81], [-5.03, 12.9, 19.81], [-5.3, 10.32, 20.53], [1.6, 2.58, 20.53], [2.91, 3.87, 21.24], [-3.83, 11.61, 21.62], [-4.89, 13.37, 22.43], [1.72, 4.69, 22.43], [1.47, 2.12, 23.32], [-5.18, 10.78, 23.33], [0.39, 3.86, 24.11], [-6.36, 11.59, 24.49], [1.86, 5.16, 25.22], [-5.02, 12.83, 25.22], [-5.26, 10.2, 26.03], [1.58, 2.62, 25.98], [2.97, 3.88, 26.62], [-3.87, 11.58, 26.91], [-4.92, 13.32, 27.83], [2.21, 5.05, 27.87], [2.18, 7.56, 7.12], [4.16, 5.35, 7.12], [0.92, 9.03, 8.08], [3.17, 6.45, 8.2], [-3.18, 5.21, 8.96], [-1.05, 2.53, 8.97], [4.21, 5.13, 9.78], [2.12, 7.77, 9.78], [-2.11, 3.87, 10.47], [0.13, 1.29, 10.83], [-0.95, 3.03, 11.65], [-3.28, 4.71, 11.65], [1.98, 7.27, 12.54], [4.36, 5.63, 12.54], [0.92, 9.03, 13.35], [3.17, 6.45, 13.73], [-3.16, 5.16, 14.44], [-1.07, 2.58, 14.44], [4.22, 5.16, 15.16], [2.12, 7.74, 15.16], [-2.11, 3.87, 15.87], [0.13, 1.29, 16.24], [-0.92, 3.05, 17.06], [-3.3, 4.69, 17.06], [1.98, 7.27, 17.91], [4.36, 5.63, 17.91], [0.92, 9.03, 18.72], [3.17, 6.45, 19.1], [-3.16, 5.16, 19.81], [-1.07, 2.58, 19.81], [4.22, 5.16, 20.53], [2.12, 7.74, 20.53], [-2.11, 3.87, 21.24], [0.13, 1.29, 21.62], [-0.92, 3.05, 22.43], [-3.3, 4.69, 22.43], [2.0, 7.27, 23.31], [4.34, 5.63, 23.31], [0.92, 9.04, 24.09], [3.18, 6.46, 24.49], [-3.16, 5.2, 25.26], [-1.1, 2.59, 25.19], [4.3, 5.12, 25.91], [2.08, 7.73, 25.95], [-2.17, 3.81, 26.74], [0.19, 1.31, 26.99], [-1.28, 2.65, 27.82], [-3.46, 4.6, 27.88], [-3.93, 6.87, 45.8], [-0.22, 10.3, 46.64], [0.73, 8.09, 45.25], [-1.37, 6.09, 45.14], [-2.06, 5.47, 42.48], [1.45, 8.7, 42.56], [2.23, 6.36, 41.25], [0.19, 4.42, 41.24], [-3.54, 7.22, 38.63], [-0.03, 10.44, 38.63], [0.74, 8.08, 37.34], [-1.31, 6.14, 37.33], [-2.04, 5.5, 34.72], [1.47, 8.72, 34.72], [2.2, 6.34, 33.38], [0.17, 4.41, 33.49], [-3.2, 7.52, 30.7], [0.26, 10.71, 30.98], [1.06, 8.68, 29.35], [-1.03, 6.1, 29.63], [-6.93, 10.31, 45.8], [-3.21, 13.74, 46.64], [-2.27, 11.53, 45.25], [-4.37, 9.53, 45.14], [-5.06, 8.91, 42.48], [-1.55, 12.15, 42.56], [-0.76, 9.8, 41.25], [-2.8, 7.86, 41.24], [-6.53, 10.66, 38.63], [-3.02, 13.88, 38.63], [-2.26, 11.52, 37.34], [-4.3, 9.58, 37.33], [-5.03, 8.94, 34.72], [-1.53, 12.16, 34.72], [-0.73, 9.83, 33.45], [-2.75, 7.92, 33.45], [-6.63, 10.46, 30.95], [-3.13, 13.75, 30.78], [-1.66, 11.74, 29.36], [-4.27, 9.9, 29.63], [-0.94, 3.43, 45.8], [2.78, 6.86, 46.64], [3.72, 4.65, 45.25], [1.62, 2.65, 45.14], [0.93, 2.03, 42.48], [4.44, 5.26, 42.56], [-3.76, 13.24, 41.25], [-5.8, 11.3, 41.24], [-0.54, 3.78, 38.63], [2.97, 7.0, 38.63], [3.73, 4.64, 37.34], [1.69, 2.7, 37.33], [0.96, 2.06, 34.72], [4.46, 5.28, 34.72], [-3.77, 13.2, 33.39], [-5.81, 11.28, 33.51], [-0.71, 3.66, 30.92], [2.82, 6.92, 30.76], [3.35, 4.27, 29.58], [1.39, 2.38, 29.77]], "relaxed_positions_A": [[-2.84, 7.56, 7.12], [-0.86, 5.35, 7.12], [-4.1, 9.03, 8.08], [-1.85, 6.45, 8.2], [-2.66, 10.37, 8.96], [-0.52, 7.69, 8.97], [-0.81, 5.13, 9.78], [-2.9, 7.77, 9.78], [-1.59, 9.03, 10.47], [0.66, 6.45, 10.83], [-0.42, 8.2, 11.65], [-2.76, 9.87, 11.65], [-3.04, 7.27, 12.54], [-0.66, 5.63, 12.54], [-4.1, 9.03, 13.35], [-1.85, 6.45, 13.73], [-2.63, 10.32, 14.44], [-0.54, 7.74, 14.44], [-0.8, 5.16, 15.16], [-2.9, 7.74, 15.16], [-1.59, 9.03, 15.87], [0.66, 6.45, 16.24], [-0.4, 8.21, 17.06], [-2.78, 9.85, 17.06], [-3.04, 7.27, 17.91], [-0.66, 5.63, 17.91], [-4.1, 9.03, 18.72], [-1.85, 6.45, 19.1], [-2.63, 10.32, 19.81], [-0.54, 7.74, 19.81], [-0.8, 5.16, 20.53], [-2.9, 7.74, 20.53], [-1.59, 9.03, 21.24], [0.66, 6.45, 21.62], [-0.4, 8.21, 22.43], [-2.78, 9.85, 22.43], [-3.03, 7.29, 23.36], [-0.67, 5.62, 23.31], [-4.11, 9.05, 24.11], [-1.83, 6.44, 24.5], [-2.61, 10.31, 25.16], [-0.54, 7.72, 25.19], [-0.77, 5.09, 25.97], [-2.88, 7.78, 26.15], [-1.48, 9.09, 26.65], [0.66, 6.37, 26.92], [-0.21, 8.3, 27.74], [-2.09, 10.5, 27.72], [-2.32, 12.72, 7.12], [-0.33, 10.52, 7.12], [-3.57, 14.2, 8.08], [-1.33, 11.61, 8.2], [-7.68, 10.37, 8.96], [-5.54, 7.69, 8.97], [-0.28, 10.29, 9.78], [-2.37, 12.93, 9.78], [-6.61, 9.03, 10.47], [-4.36, 6.45, 10.83], [-5.44, 8.2, 11.65], [-7.78, 9.87, 11.65], [-2.51, 12.43, 12.54], [-0.13, 10.79, 12.54], [-3.57, 14.19, 13.35], [-1.32, 11.61, 13.73], [-7.65, 10.32, 14.44], [-5.56, 7.74, 14.44], [-0.27, 10.32, 15.16], [-2.37, 12.9, 15.16], [-6.61, 9.03, 15.87], [-4.36, 6.45, 16.24], [-5.42, 8.21, 17.06], [-7.8, 9.85, 17.06], [-2.51, 12.43, 17.91], [-0.13, 10.79, 17.91], [-3.57, 14.19, 18.72], [-1.32, 11.61, 19.1], [-7.65, 10.32, 19.81], [-5.56, 7.74, 19.81], [-0.27, 10.32, 20.53], [-2.37, 12.9, 20.53], [-6.61, 9.03, 21.24], [-4.36, 6.45, 21.62], [-5.42, 8.21, 22.43], [-7.8, 9.85, 22.43], [-2.5, 12.43, 23.27], [-0.14, 10.8, 23.24], [-3.55, 14.19, 24.11], [-1.31, 11.62, 24.45], [-7.61, 10.31, 25.16], [-5.51, 7.69, 25.19], [-0.17, 10.26, 25.76], [-2.41, 12.94, 25.87], [-6.6, 8.96, 26.73], [-4.37, 6.39, 26.85], [-6.03, 7.48, 27.79], [-7.75, 9.93, 27.72], [1.65, 2.39, 7.12], [-5.35, 10.52, 7.12], [0.39, 3.87, 8.08], [-6.35, 11.61, 8.2], [1.84, 5.21, 8.96], [-5.01, 12.85, 8.97], [-5.3, 10.29, 9.78], [1.6, 2.61, 9.78], [2.91, 3.87, 10.47], [-3.83, 11.61, 10.83], [-4.91, 13.36, 11.65], [1.74, 4.71, 11.65], [1.45, 2.11, 12.54], [-5.15, 10.79, 12.54], [0.4, 3.87, 13.35], [-6.34, 11.61, 13.73], [1.86, 5.16, 14.44], [-5.03, 12.9, 14.44], [-5.3, 10.32, 15.16], [1.6, 2.58, 15.16], [2.91, 3.87, 15.87], [-3.83, 11.61, 16.24], [-4.89, 13.37, 17.06], [1.72, 4.69, 17.06], [1.45, 2.11, 17.91], [-5.15, 10.79, 17.91], [0.4, 3.87, 18.72], [-6.34, 11.61, 19.1], [1.86, 5.16, 19.81], [-5.03, 12.9, 19.81], [-5.3, 10.32, 20.53], [1.6, 2.58, 20.53], [2.91, 3.87, 21.24], [-3.83, 11.61, 21.62], [-4.89, 13.37, 22.43], [1.72, 4.69, 22.43], [1.46, 2.12, 23.28], [-5.16, 10.77, 23.28], [0.39, 3.86, 24.1], [-6.36, 11.59, 24.44], [1.86, 5.16, 25.17], [-5.02, 12.84, 25.16], [-5.25, 10.23, 25.94], [1.57, 2.62, 25.91], [2.96, 3.87, 26.58], [-3.86, 11.59, 26.85], [-4.91, 13.3, 27.75], [2.21, 5.07, 27.8], [2.18, 7.56, 7.12], [4.16, 5.35, 7.12], [0.92, 9.03, 8.08], [3.17, 6.45, 8.2], [-3.18, 5.21, 8.96], [-1.05, 2.53, 8.97], [4.21, 5.13, 9.78], [2.12, 7.77, 9.78], [-2.11, 3.87, 10.47], [0.13, 1.29, 10.83], [-0.95, 3.03, 11.65], [-3.28, 4.71, 11.65], [1.98, 7.27, 12.54], [4.36, 5.63, 12.54], [0.92, 9.03, 13.35], [3.17, 6.45, 13.73], [-3.16, 5.16, 14.44], [-1.07, 2.58, 14.44], [4.22, 5.16, 15.16], [2.12, 7.74, 15.16], [-2.11, 3.87, 15.87], [0.13, 1.29, 16.24], [-0.92, 3.05, 17.06], [-3.3, 4.69, 17.06], [1.98, 7.27, 17.91], [4.36, 5.63, 17.91], [0.92, 9.03, 18.72], [3.17, 6.45, 19.1], [-3.16, 5.16, 19.81], [-1.07, 2.58, 19.81], [4.22, 5.16, 20.53], [2.12, 7.74, 20.53], [-2.11, 3.87, 21.24], [0.13, 1.29, 21.62], [-0.92, 3.05, 22.43], [-3.3, 4.69, 22.43], [1.98, 7.27, 23.27], [4.36, 5.63, 23.27], [0.93, 9.04, 24.09], [3.17, 6.46, 24.45], [-3.16, 5.19, 25.21], [-1.1, 2.6, 25.14], [4.3, 5.12, 25.86], [2.08, 7.73, 25.9], [-2.16, 3.82, 26.7], [0.19, 1.3, 26.92], [-1.32, 2.6, 27.74], [-3.52, 4.58, 27.77], [-3.96, 6.86, 45.76], [-0.25, 10.29, 46.61], [0.7, 8.08, 45.21], [-1.4, 6.08, 45.1], [-2.09, 5.46, 42.44], [1.42, 8.69, 42.53], [2.21, 6.35, 41.21], [0.16, 4.41, 41.21], [-3.56, 7.21, 38.59], [-0.06, 10.43, 38.6], [0.71, 8.07, 37.3], [-1.34, 6.13, 37.3], [-2.07, 5.49, 34.68], [1.44, 8.71, 34.69], [2.17, 6.34, 33.37], [0.14, 4.39, 33.42], [-3.25, 7.5, 30.66], [0.23, 10.7, 30.94], [1.05, 8.71, 29.28], [-1.13, 6.02, 29.48], [-6.96, 10.3, 45.76], [-3.24, 13.73, 46.61], [-2.3, 11.52, 45.21], [-4.4, 9.52, 45.1], [-5.09, 8.9, 42.44], [-1.57, 12.14, 42.53], [-0.79, 9.79, 41.21], [-2.83, 7.85, 41.21], [-6.56, 10.65, 38.59], [-3.05, 13.87, 38.6], [-2.29, 11.51, 37.3], [-4.33, 9.57, 37.3], [-5.06, 8.93, 34.68], [-1.56, 12.15, 34.69], [-0.76, 9.82, 33.44], [-2.78, 7.9, 33.38], [-6.7, 10.45, 30.91], [-3.18, 13.71, 30.69], [-1.64, 11.74, 29.28], [-4.44, 9.81, 29.45], [-0.97, 3.42, 45.76], [2.75, 6.85, 46.61], [3.69, 4.64, 45.21], [1.59, 2.64, 45.1], [0.9, 2.02, 42.44], [4.42, 5.25, 42.53], [-3.78, 13.23, 41.21], [-5.83, 11.29, 41.21], [-0.57, 3.77, 38.59], [2.94, 6.99, 38.6], [3.7, 4.63, 37.3], [1.66, 2.69, 37.3], [0.93, 2.05, 34.68], [4.43, 5.27, 34.69], [-3.79, 13.19, 33.36], [-5.85, 11.27, 33.44], [-0.74, 3.64, 30.86], [2.75, 6.91, 30.69], [3.3, 4.29, 29.56], [1.35, 2.36, 29.65]], "largest_force_eV_per_A": 0.04}, "run_times": ["structure search with the learned potential PET-MAD and D3 (252 atoms): 736 s on 16 vCPUs (AMD EPYC).", "r²SCAN+rVV10 potentials and edges of a bulk crystal in our DFT code (12 atoms): 5 s on 16 vCPUs (AMD EPYC).", "HSE06 band edges of a bulk crystal in our DFT code (12 atoms): 39 s on 16 vCPUs (AMD EPYC).", "r²SCAN+rVV10 potentials and edges of a bulk crystal in our DFT code (4 atoms): 13 s on 16 vCPUs (AMD EPYC).", "HSE06 band edges of a bulk crystal in our DFT code (4 atoms): 11 s on 16 vCPUs (AMD EPYC).", "r²SCAN+rVV10 relaxation of a slab in our DFT code, 3 runs (192 to 252 atoms): 923 to 18,719 s each on 16 vCPUs (AMD EPYC, Intel Xeon).", "r²SCAN+rVV10 single point of a slab in our DFT code (252 atoms): 501 s on 60 vCPUs (AMD EPYC).", "r²SCAN+rVV10 single point of a slab in our DFT code (192 atoms): 1,107 s on 16 vCPUs (Intel Xeon).", "r²SCAN+rVV10 relaxation of a slab in our DFT code (60 atoms): 63 s on 16 vCPUs (Intel Xeon).", "r²SCAN+rVV10 single point of a slab in our DFT code (60 atoms): 60 s on 16 vCPUs (Intel Xeon)."]}